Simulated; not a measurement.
{"formula": "NaSbO2F2", "space_group": "P2_1/c", "property": "effective masses", "method": {"name": "r²SCAN without spin–orbit coupling or phonons, as the bare bands' conductivity masses, averaged over each edge's carriers at 300 K", "program": "The DFT code and BoltzTraP2 26.3.1", "known_error": "We have no test on bands as narrow as its holes', whose masses depend strongly on the functional, and whose real carriers often hop as small polarons, while in our tests the electrons' masses of 12 semiconductors were 8% off HSE06's."}, "notes": ["A carrier's mass is the harmonic mean over directions.", "The distance to the next band is the least at one k-point, among the states within 0.1 eV of the edge.", "Values are capped at 50 mₑ. A heavier mass is only rough, and the interpolation's noise can make it far too light.", "Coordinates of k are in the reciprocal axes of the conventional cell.", "The remaining notes are on the crystal's structure and ground state.", "The gap in r²SCAN is typically 20 to 30% too narrow, by our tests."], "caution": "Some of these results are doubtful; see the notes after them.", "values": {"electron_mass_mₑ": 0.61, "electron_masses_by_direction_mₑ": {"at 4° from c": 0.51, "along b": 0.54, "at 4° from the normal to the bc plane": 0.86}, "electron_density_of_states_mass_mₑ": 0.6, "effective_density_of_conduction_states_at_300_K_per_cm3": 1.2e+19, "conduction_bottom_at": "Γ", "distance_to_the_next_conduction_band_eV": 2.24, "hole_mass_mₑ": 19, "hole_masses_by_direction_mₑ": {"along c": 8.3, "along b": 26, "normal to the bc plane": "over 50"}, "hole_density_of_states_mass_mₑ": 27, "effective_density_of_valence_states_at_300_K_per_cm3": 3.6e+21, "valence_top_at": "near k = (0.2, 0, −0.2)", "distance_to_the_next_valence_band_eV": 0.0}, "structure": {"cell": {"a": 7.775, "b": 5.433, "c": 7.288, "beta": 100.28}, "sites": [["Na", "4e", 0.1558, 0.2256, 0.3777], ["Sb", "4e", 0.348, 0.7345, 0.203], ["O", "4e", 0.3237, 0.6308, 0.9449], ["O", "4e", 0.438, 0.083, 0.8009], ["F", "4e", 0.1184, 0.5677, 0.1909], ["F", "4e", 0.1966, 0.0172, 0.1146]], "relaxed_in": "r²SCAN", "starting_structure": "a guess, made by putting other elements into another crystal's structure, and relaxing or resizing it with learned potentials"}, "ground_state": {"method": "r²SCAN", "program": "dft", "energy_above_hull_meV_per_atom": 0, "magnetic_order": "none"}, "notes_on_the_results": {"notes": ["Holes, whose edge lies at a point near k = (0.2, 0, −0.2): 8.33 mₑ along c, 25.5 along b and 550 normal to the bc plane, with a harmonic mean of 18.6. Their density-of-states mass, with all bands and valleys, is 27.3 mₑ. At the edge's own wavevector, the next band lies 0.11 eV lower. Among the states within 0.1 eV of the edge, that vertical distance falls to zero.", "HSE06 puts the valence top near k = (0, 0.33, 0), so the holes' masses may differ from these."]}, "run_times": {"this_property": ["r²SCAN single point with band energies, 5 runs (24 atoms, 36 k-points): from 14 s (bands at 55 k-points) to 45 s (bands at 320 k-points) on 16 vCPUs, summing to 2.2 min.", "r²SCAN single point with band energies (24 atoms, 36 k-points, bands at 1 k-point): 15 s on 4 vCPUs (Intel Xeon).", "BoltzTraP2, band interpolation and Boltzmann transport (24 atoms, 7 bands, 566 irreducible k-points): 7 s on 4 vCPUs (AMD EPYC).", "Together these used 36 vCPU-minutes."]}}